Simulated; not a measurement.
{"material": "Pmn2₁ Ag₃PSe₄(010) on P6₃mc CdS(10-10)", "family": "junctions of semiconductors and insulators", "design": {"substrate": "CdS", "film": "Ag3PSe4", "fit": 1}, "method": "One abrupt interface between two stoichiometric slabs in vacuum, at 0 K, with the film strained to the substrate. Indices are on the axes of each space group's standard setting. Each crystal was relaxed beforehand in r²SCAN+rVV10 in VASP. The learned potential PET-MAD ranked its faces and endings, and with D3 chose the arrangement, and but for magnetic metals and some other magnets set the film's thinning and inner displacements and each slab's far face, which DFT holds as they are. r²SCAN+rVV10 in our DFT code (PAW, 480 eV, dipole correction) relaxed up to 6 Å on each side of the interface, and the same atoms of each slab alone, for up to three pairs of endings. The values are those of the pair with the highest work of separation less the cost of its two cuts, which is the potential's less what the bare slabs gain in DFT. Band edges are those of the unstrained bulk crystals in HSE06, plus any spin–orbit shift from r²SCAN in VASP, lined up by the atoms' potentials in each slab's middle, and followed to the interface along any field there.", "check_against_measurements": {"summary": "The valence offsets were compared with published measurements on 103 pairs, whatever face was measured, and the conduction offsets on 40, many of them derived from measured gaps. They were 0.91 and 0.93 eV off (root mean square). Half of the valence offsets were within 0.38 eV, but 19 missed by over 1 eV, and the worst by 3.9 eV. Sorted afterwards, those with a face that is said to be made neutral by a partly filled plane, or with a warning of a field, did no better than predicting no change, and those with a gap of over 6 eV were about 1.2 eV off. The work and the dipole are unchecked. About a fifth of the library was added after this comparison: most of its magnets, ordered alloys and semimetals, every crystal of over 24 atoms, and those with Pr, Nd or a noble gas.", "properties": {"valence offset": {"bar": "missed, with a mean error in a change of 0.92 eV, against a bar of 0.35 and 1.76 for predicting no change", "least_change_taken_as_resolved": "0.95 eV"}, "conduction offset": {"bar": "missed, with a mean error in a change of 0.70 eV, against a bar of 0.35 and 1.42 for predicting no change", "least_change_taken_as_resolved": "0.95 eV"}}}, "warnings": ["Nothing tests how far the two crystals would react in time, or whether this interface could be grown. Other faces, endings or oxygen contents can give very different values."], "substrate": {"formula": "CdS", "space_group": "P6_3mc", "lattice_lengths_A": [4.149, 4.149, 6.761], "face": "(10-10)", "cells_in_the_ending": 1, "outer_planes_before_relaxing": "CdS, CdS at 1.2 Å", "on_the_relaxed_bare_face": "each element's outermost atom lies at a depth of 0.0 Å for S and 0.8 Å for Cd", "hse06_gap_eV": 2.19, "r2scan_rvv10_gap_without_spin_orbit_coupling_eV": 1.59, "spin_orbit_coupling_included": true, "bare_ionisation_energy_eV": 6.74, "bare_electron_affinity_eV": 4.55}, "film": {"formula": "Ag3PSe4", "space_group": "Pmn2_1", "lattice_lengths_A": [7.972, 7.166, 6.817], "face": "(010)", "cells_in_the_ending": 1, "outer_planes_before_relaxing": "Se₂, Ag₂ at 0.3 Å, PSe at 1.1 Å, Ag at 1.4 Å", "on_the_relaxed_bare_face": "each element's outermost atom lies at a depth of 0.0 Å for Se, 1.1 Å for Ag and 1.1 Å for P", "note": "The lattice lengths are the unstrained crystal's, and the bare levels the strained film's.", "hse06_gap_eV": 1.33, "r2scan_rvv10_gap_without_spin_orbit_coupling_eV": 0.7, "spin_orbit_coupling_included": true, "bare_ionisation_energy_eV": 5.76, "bare_electron_affinity_eV": 4.43}, "fit": "1 cell of Ag₃PSe₄(010) on 2 of CdS(10-10), with [001] along [0001], in 56.1 Å² and 112 atoms; the film is strained by +4.1% and −0.8% in the plane and −1.9% along its normal", "values": {"valence_offset_eV": 0.53, "conduction_offset_eV": -0.33, "work_of_separation_J_per_m2": 0.69, "shortest_distance_across_A": 2.49, "interface_dipole_eV": -0.44, "alignment": "straddling (type I), with the lower conduction edge in Ag₃PSe₄ and the higher valence edge in Ag₃PSe₄"}, "standard_errors": {}, "definitions": {"valence_offset_eV": "The film's valence edge less the substrate's.", "conduction_offset_eV": "The film's conduction edge less the substrate's.", "work_of_separation_J_per_m2": "The energy to part the interface into two relaxed slabs, with the film still strained.", "shortest_distance_across_A": "The shortest distance between an atom of the substrate and one of the film.", "interface_dipole_eV": "How far joining raises the film's levels against the substrate's, from where a common vacuum level puts them."}, "search": ["the learned potential PET-MAD, with D3's dispersion, relaxed 32 placings, and has a work of separation of 0.67 J/m² for this one", "CdS ends, before relaxing and in one cell of its face, in CdS, CdS at 1.2 Å", "Ag₃PSe₄ ends, before relaxing and in one cell of its face, in Se₂, Ag₂ at 0.3 Å, PSe at 1.1 Å, Ag at 1.4 Å"], "other_endings": [], "bonding": "shortest distance across 2.49 Å (Ag–S, the film's atom first); contacts within 1.17 times their covalent radii and 0.7 Å of both atoms' shortest: Ag–S 3.6 per nm² at 2.49–2.50 Å, Se–Cd 3.6 per nm² at 2.71–2.73 Å", "structure": {"cell_A": [[0.0, 6.761, 0.0], [-8.298, 0.0, 0.0], [0.0, 0.0, 61.44]], "symbols": "Cd S Cd S Cd S Cd S Cd S Cd S Cd S Cd S Cd S Cd S Cd S Cd S Cd S Cd S Cd S Cd S Cd S Cd S Cd S Cd S Cd S Cd S Cd S Cd S Se Se Ag Ag Se P Ag Se Se Ag P Se Ag Ag Se Se Se Se Ag Ag Se P Ag Se Se Ag P Se Ag Ag Se Se Se Se Ag Ag Se P Ag Se Se Ag P Se Ag Ag Se Se Se Se Ag Ag Se P Ag Se Se Ag P Se Ag Ag Se Se", "substrate_atoms": 48, "positions_from_the_learned_potential_A": [[-2.07, 6.3, 7.67], [-2.07, 4.02, 6.92], [-4.15, 3.36, 8.16], [-4.15, 0.77, 8.31], [-8.3, 6.71, 10.73], [-8.3, 4.18, 10.63], [-2.07, 3.38, 11.85], [-2.07, 0.84, 11.85], [-2.07, 0.0, 14.25], [-2.07, 4.22, 14.25], [-4.15, 3.38, 15.45], [-4.15, 0.84, 15.45], [-0.0, 0.0, 17.84], [-0.0, 4.22, 17.84], [-2.07, 3.38, 19.04], [-2.07, 0.84, 19.04], [-2.07, 0.0, 21.44], [-2.07, 4.22, 21.44], [-4.15, 3.4, 22.65], [-4.15, 0.85, 22.6], [-8.3, 0.03, 25.05], [-0.02, 4.24, 24.97], [-2.03, 3.3, 26.15], [-2.09, 0.81, 26.2], [-6.22, 6.3, 7.67], [-6.22, 4.02, 6.92], [-8.3, 3.36, 8.16], [-8.3, 0.77, 8.31], [-4.15, 6.71, 10.73], [-4.15, 4.18, 10.63], [-6.22, 3.38, 11.85], [-6.22, 0.84, 11.85], [-6.22, 0.0, 14.25], [-6.22, 4.22, 14.25], [-8.3, 3.38, 15.45], [-8.3, 0.84, 15.45], [-4.15, 0.0, 17.84], [-4.15, 4.22, 17.84], [-6.22, 3.38, 19.04], [-6.22, 0.84, 19.04], [-6.22, 0.0, 21.44], [-6.22, 4.22, 21.44], [-0.0, 3.36, 22.59], [-8.3, 0.83, 22.63], [-4.14, 0.01, 24.99], [-4.14, 4.21, 25.08], [-6.27, 3.27, 26.07], [-6.2, 0.79, 26.2], [-2.33, 0.78, 54.52], [-5.94, 0.77, 54.51], [-1.95, 3.04, 53.4], [-6.28, 3.05, 53.41], [-4.12, 4.63, 53.58], [-4.13, 0.09, 53.39], [-8.29, 0.62, 53.13], [-8.27, 4.48, 52.62], [-4.12, 0.97, 51.32], [-4.16, 3.7, 51.1], [-8.27, 3.51, 50.62], [-8.26, 1.28, 50.56], [-2.2, 6.73, 49.89], [-6.02, 6.72, 49.89], [-1.82, 4.18, 49.58], [-6.44, 4.19, 49.55], [-2.29, 0.82, 47.36], [-5.97, 0.79, 47.34], [-1.86, 3.35, 47.03], [-6.34, 3.34, 47.01], [-4.1, 4.66, 46.33], [-4.12, 0.13, 46.25], [-0.02, 0.38, 46.03], [-8.26, 4.43, 45.65], [-4.12, 1.05, 44.23], [-4.17, 3.76, 43.86], [-8.27, 3.5, 43.63], [-8.25, 1.28, 43.55], [-2.2, 6.73, 42.86], [-6.02, 6.72, 42.85], [-1.82, 4.18, 42.55], [-6.44, 4.19, 42.52], [-2.29, 0.82, 40.33], [-5.97, 0.79, 40.3], [-1.86, 3.35, 40.0], [-6.34, 3.34, 39.98], [-4.1, 4.66, 39.3], [-4.12, 0.13, 39.22], [-0.02, 0.38, 38.99], [-8.26, 4.43, 38.62], [-4.12, 1.05, 37.2], [-4.17, 3.76, 36.83], [-8.27, 3.5, 36.59], [-8.25, 1.28, 36.52], [-2.2, 6.73, 35.83], [-6.02, 6.72, 35.82], [-1.82, 4.18, 35.52], [-6.44, 4.19, 35.49], [-2.29, 0.82, 33.3], [-5.97, 0.79, 33.27], [-1.86, 3.35, 32.97], [-6.34, 3.34, 32.95], [-4.09, 4.65, 32.39], [-4.12, 0.1, 32.18], [-8.29, 0.39, 32.07], [-8.27, 4.48, 31.63], [-4.05, 0.86, 30.09], [-4.57, 3.44, 30.13], [-0.06, 3.54, 29.62], [-8.29, 1.34, 29.65], [-2.02, 0.02, 28.56], [-6.12, 0.23, 28.64], [-2.01, 4.18, 28.72], [-6.51, 4.33, 28.58]], "relaxed_positions_A": [[-2.07, 6.3, 7.67], [-2.07, 4.02, 6.92], [-4.15, 3.36, 8.16], [-4.15, 0.77, 8.31], [-8.3, 6.71, 10.73], [-8.3, 4.18, 10.63], [-2.07, 3.38, 11.85], [-2.07, 0.84, 11.85], [-2.07, 0.0, 14.25], [-2.07, 4.22, 14.25], [-4.15, 3.38, 15.45], [-4.15, 0.84, 15.45], [0.0, 0.0, 17.84], [0.0, 4.22, 17.84], [-2.07, 3.38, 19.04], [-2.07, 0.84, 19.04], [-2.07, 0.0, 21.44], [-2.07, 4.22, 21.44], [-4.15, 3.4, 22.65], [-4.15, 0.85, 22.6], [-8.3, 0.03, 25.05], [-0.02, 4.24, 24.97], [-2.03, 3.3, 26.15], [-2.09, 0.81, 26.2], [-6.22, 6.3, 7.67], [-6.22, 4.02, 6.92], [-8.3, 3.36, 8.16], [-8.3, 0.77, 8.31], [-4.15, 6.71, 10.73], [-4.15, 4.18, 10.63], [-6.22, 3.38, 11.85], [-6.22, 0.84, 11.85], [-6.22, 0.0, 14.25], [-6.22, 4.22, 14.25], [-8.3, 3.38, 15.45], [-8.3, 0.84, 15.45], [-4.15, 0.0, 17.84], [-4.15, 4.22, 17.84], [-6.22, 3.38, 19.04], [-6.22, 0.84, 19.04], [-6.22, 0.0, 21.44], [-6.22, 4.22, 21.44], [-0.0, 3.36, 22.59], [-8.3, 0.83, 22.63], [-4.14, 0.01, 24.99], [-4.14, 4.21, 25.08], [-6.27, 3.27, 26.07], [-6.2, 0.79, 26.2], [-2.33, 0.78, 54.52], [-5.94, 0.77, 54.51], [-1.95, 3.04, 53.4], [-6.28, 3.05, 53.41], [-4.12, 4.63, 53.58], [-4.13, 0.09, 53.39], [-8.29, 0.62, 53.13], [-8.27, 4.48, 52.62], [-4.12, 0.97, 51.32], [-4.16, 3.7, 51.1], [-8.27, 3.51, 50.62], [-8.26, 1.28, 50.56], [-2.2, 6.73, 49.89], [-6.02, 6.72, 49.89], [-1.82, 4.18, 49.58], [-6.44, 4.19, 49.55], [-2.29, 0.82, 47.36], [-5.97, 0.79, 47.34], [-1.86, 3.35, 47.03], [-6.34, 3.34, 47.01], [-4.1, 4.66, 46.33], [-4.12, 0.13, 46.25], [-0.02, 0.38, 46.03], [-8.26, 4.43, 45.65], [-4.12, 1.05, 44.23], [-4.17, 3.76, 43.86], [-8.27, 3.5, 43.63], [-8.25, 1.28, 43.55], [-2.2, 6.73, 42.86], [-6.02, 6.72, 42.85], [-1.82, 4.18, 42.55], [-6.44, 4.19, 42.52], [-2.29, 0.82, 40.33], [-5.97, 0.79, 40.3], [-1.86, 3.35, 40.0], [-6.34, 3.34, 39.98], [-4.1, 4.66, 39.3], [-4.12, 0.13, 39.22], [-0.02, 0.38, 38.99], [-8.26, 4.43, 38.62], [-4.12, 1.05, 37.2], [-4.17, 3.76, 36.83], [-8.27, 3.5, 36.59], [-8.25, 1.28, 36.52], [-2.2, 6.73, 35.83], [-6.02, 6.72, 35.82], [-1.82, 4.18, 35.52], [-6.44, 4.19, 35.49], [-2.29, 0.82, 33.3], [-5.97, 0.79, 33.27], [-1.86, 3.35, 32.97], [-6.34, 3.34, 32.95], [-4.09, 4.65, 32.39], [-4.12, 0.1, 32.18], [-8.29, 0.39, 32.07], [-8.27, 4.48, 31.63], [-4.05, 0.86, 30.09], [-4.57, 3.44, 30.13], [-0.06, 3.54, 29.62], [-8.29, 1.34, 29.65], [-2.02, 0.02, 28.56], [-6.12, 0.23, 28.64], [-2.01, 4.18, 28.72], [-6.51, 4.33, 28.58]], "largest_force_eV_per_A": 0.078}, "run_times": ["structure search with the learned potential PET-MAD and D3 (112 atoms): 183 s on 16 vCPUs (AMD EPYC).", "r²SCAN+rVV10 potentials and edges of a bulk crystal in our DFT code, 2 runs (4 to 16 atoms): 5 to 12 s each on 16 vCPUs (AMD EPYC, Intel Xeon).", "HSE06 band edges of a bulk crystal in our DFT code, 2 runs (4 to 16 atoms): 16 to 23 s each on 16 vCPUs (AMD EPYC, Intel Xeon).", "r²SCAN+rVV10 relaxation of a slab in our DFT code, 3 runs (48 to 112 atoms): 25 to 220 s each on 16 vCPUs (AMD EPYC, Intel Xeon).", "r²SCAN+rVV10 single point of a slab in our DFT code, 3 runs (48 to 112 atoms): 46 to 421 s each on 16 vCPUs (AMD EPYC, Intel Xeon)."]}